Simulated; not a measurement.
{"what": "One H atom of 5 eV hits Si(100)-(2×1), with one Br on each dimer atom, along the normal, as an ion from a plasma would", "aimed_at": "a point 0.1 Å from the highest Si atom", "series": "Other records change one of the energy, the projectile, the angle, the aim and the surface.", "method": "Born–Oppenheimer dynamics on r²SCAN forces from plane-wave PAW DFT in VASP, at a cutoff of 400 eV, with the PAW files Si_GW, H_GW and Br_GW, the Γ point, Gaussian smearing of 0.08 eV and no dipole correction. Our script moved the atoms by velocity Verlet, with a varying time step. The slab was relaxed in r²SCAN, to forces of 0.04 eV/Å, and starts at rest, with no thermal or zero-point motion. The H arrives as a neutral atom with 5 eV far from the surface, and stands for an ion that has been neutralised on its way in. It starts spin-polarised, and the total spin is free to change. The atoms at the slab's back are on weak springs, with friction and a mass of at least 16 daltons, so that they take up the shock as a deep solid would. Atoms over 6.1 Å to the side of the first contact have a weaker friction, which takes up what would have spread sideways, unless the projectile has touched them or they're off their sites. Spin-polarised states are tried as atoms come loose. They're also tried every 70 steps while a bond is broken. If a trial's state is lower, and the atom or group that gains the moment is loose, that gets the difference back as motion, having been pulled back by too high a state. Otherwise the difference is lost. Whatever comes clear of the slab is taken out of the cell, and its energy is corrected for the rest of its way by calculating it and the slab apart. The run ends 60 fs after the last atom had 1 eV or was on its way out, or at a limit of time or steps. It goes on for up to 510 fs after the hardest collision while a halogen, or a projectile heavier than He, is driven in and most of the energy is potential, since it may then rebound. If a bond has changed, an atom other than H is over 2 Å from its place, or the slab has gained or lost an atom, it's then relaxed with its back held, which is a sudden quench.", "surface": "The slab was cut from the bulk crystal, with 7 atomic layers and an H-capped back. The lowest 2 layers and their H are held. For this impact it was repeated sideways, to 2 times the area and thickened by 2.7 Å of its crystal. The cell is Si₁₄₄Br₁₆H₃₂, over 236 Å², and 13.7 Å thick. Here only 64 atoms count as its back, and the rest are free.", "known_errors": "This is one trajectory, and no yield or mean. The first collision changes smoothly with the aim and the energy, but what leaves and what damage stays can change wholly with a shift of a few tenths of an Å, as a real surface's vibrations would bring. The surface is undamaged, where one under a plasma is soon disordered. The electrons stay in their ground state, so an ion's neutralisation energy and any heating of the electrons are left out. Along the part of its path that lies no more than 1 Å outside the slab, Lindhard and Scharff's formula puts the projectile's loss to them at 2.7 eV (55% of its energy), which is only a rough guide for so slow an atom. The usual cells' sizes and frictions were tested with the learned potential NEP89 and a ZBL repulsion, on 780 impacts of Ar at 25 to 75 eV on 13 surfaces, against cells of about 800 to 1,500 atoms, which for the amorphous ones were wider but no deeper. The projectile's fate was the same in 97%, and the energy that it kept differed by a mean 0.4% of the impact's. Where either cell lost an atom off its top, both lost as many in about 70%. The counts of broken bonds differed by 28% of their mean. This sort of impact hasn't been checked against measurements.", "doubts": ["Some of these results are doubtful; see the notes after them."], "depths": "Depths count down from the host's top, which is the highest atom of its own elements in the slab at rest, outside any loose molecule, and are negative above that. Bonds are judged by distance.", "first_atoms_near_the_line_of_flight_in_r²SCAN": [{"atom": "Br", "depth_Å": -2.1, "off_the_line_by_Å": 0.77, "bonded_to": "1 Si", "its_shortest_bond_Å": 2.22, "Bader_charge_e": -0.65}, {"atom": "Si", "depth_Å": 0.01, "off_the_line_by_Å": 0.1, "bonded_to": "3 Si and 1 Br", "its_shortest_bond_Å": 2.22, "Bader_charge_e": 0.57}, {"atom": "Si", "depth_Å": 1.21, "off_the_line_by_Å": 1.95, "bonded_to": "4 Si", "its_shortest_bond_Å": 2.35}, {"atom": "Si", "depth_Å": 4.02, "off_the_line_by_Å": 1.17, "bonded_to": "4 Si", "its_shortest_bond_Å": 2.33}], "outcome_in_r²SCAN": "The H stays, and once relaxed lies 0.4 Å beneath the host's top, bonded to 2 Si (1.64 to 1.65 Å). Nothing leaves within 144 fs. Once relaxed, atoms of the slab that have moved by over 1 Å: none. The furthest move is 0.52 Å. Bonds between its remaining atoms that are broken: 1 Si–Si. New ones: none.", "the_trajectory_in_r²SCAN": {"fs": 144, "steps": 400, "the_projectile's_greatest_depth_Å": 3.38, "its_closest_approaches_Å": {"Br": 1.05, "Si": 1.12}, "greatest_kinetic_energy_of_one_of_the_slab's_atoms_eV": {"Si": {"in_the_trajectory": 0.34, "from_a_head-on_collision_of_two_free_atoms": 0.67}, "Br": {"in_the_trajectory": 0.17, "from_a_head-on_collision_of_two_free_atoms": 0.25}}, "where_the_energy_is_at_the_end_eV": {"the_motion_of_all_that_left": 0.0, "the_motion_of_all_that_stayed": 1.93, "potential_energy": 2.9, "taken_up_by_friction": 0.1, "lost_in_changes_of_electronic_state": 0.0, "lost_by_the_total's_error": 0.07}, "some_steps": {"columns": ["fs", "the projectile's depth, Å", "its kinetic energy, eV", "its nearest atom, Å", "the slab's kinetic energy, eV", "the potential energy, eV"], "rows": [[0.3, -5.16, 5.02, "Br 3.16", 0.0, -0.02], [2.3, -4.53, 5.02, "Br 2.56", 0.0, -0.02], [4.4, -3.9, 4.92, "Br 1.97", 0.0, 0.08], [6.4, -3.27, 4.45, "Br 1.41", 0.0, 0.55], [8.9, -2.71, 3.12, "Br 1.16", 0.07, 1.81], [11.1, -2.5, 4.69, "Br 1.64", 0.14, 0.17], [13.3, -2.31, 4.53, "Br 1.73", 0.16, 0.31], [15.5, -2.13, 2.65, "Br 1.15", 0.18, 2.15], [16.2, -2.08, 0.79, "Br 1.05", 0.22, 4.04], [41.7, 0.51, 4.29, "Si 2.11", 0.4, 0.29], [74.4, 2.73, 3.59, "Si 1.80", 0.82, 0.53], [108.9, -0.46, 2.26, "Si 1.43", 1.01, 1.6], [143.3, 1.27, 1.6, "Si 1.28", 1.16, 2.05]]}}, "the_hardest_collision": {"about": "The step with the greatest force on the projectile, before anything had left. Its potential energy counts from the slab at rest and the projectile far away, and is a single point in each method on r²SCAN's structures. ", "fs": 16.2, "depth_Å": -2.08, "nearest_atom": "Br", "distance_Å": 1.05, "r²SCAN_force_eV_per_Å": 25.3, "the_projectile's_kinetic_energy_eV": 0.79, "potential_energy_eV": {"r²SCAN": 4.04, "r²SCAN+rVV10": 3.99, "PBEsol": 3.69, "RPBE": 4.13}, "the_methods'_spread": "0.44 eV, which is 9% of the impact's energy"}, "afterwards": {"about": "The slab was relaxed in r²SCAN to forces of 0.04 eV/Å, which can leave a few tenths of an eV of strain. The lasting energy is that of this slab over the untouched slab's and the free projectile's. The other methods' are single points on r²SCAN's structures. One k-point couples the damage to its periodic images, so each method's value includes +0.22 eV, by which a shifted 2×2 mesh changes r²SCAN's on the same structures.", "lasting_energy_eV (negative is downhill)": {"r²SCAN": -0.74, "r²SCAN+rVV10": -0.78, "PBEsol": -0.98, "RPBE": -0.46}, "methods_on_its_sign": "they agree", "net_moment_before_and_after_μB": [0.0, 1.0], "the_projectile's_place": "0.21 1.00 -0.37"}, "starting_structure": {"about": "36 atoms at and beneath the first contact, relaxed in r²SCAN. All places are in Cartesian Å, with x and y from the aim, and z from the host's top. The line of flight crosses x = y = 0 at z = -0.01.", "cell": [[10.872, 10.872, 0.0], [-10.872, 10.872, 0.0], [0.0, 0.0, 27.7]], "r²SCAN_gap_on_these_k-points_eV": 1.2, "atoms": ["Br -0.61 0.48 2.10", "Br 2.13 -2.26 2.10", "Br 2.12 3.19 2.10", "Br -3.32 -2.24 2.10", "Br -3.31 3.18 2.10", "Br 4.85 0.46 2.10", "Br -0.59 -4.98 2.10", "Si -0.09 -0.03 -0.01", "Si 1.61 -1.74 0.00", "Si 2.62 2.68 -0.01", "Si -2.81 -2.75 -0.01", "Si 4.33 0.98 0.00", "Si -1.10 -4.46 0.00", "Si -3.82 3.69 0.00", "Si 3.41 -0.82 -1.20", "Si 0.69 -3.54 -1.20", "Si -2.02 4.61 -1.20", "Si -4.74 1.90 -1.20", "Si 0.83 1.76 -1.21", "Si -1.89 -0.96 -1.21", "Si 3.55 4.48 -1.21", "Si -4.61 -3.67 -1.21", "Si -0.60 3.19 -2.45", "Si -3.32 0.47 -2.45", "Si 4.84 -2.25 -2.45", "Si 2.12 -4.96 -2.45", "Si 2.12 0.47 -2.69", "Si -0.59 -2.25 -2.69", "Si -1.96 1.83 -3.84", "Si 0.76 4.55 -3.84", "Si -4.67 -0.89 -3.84", "Si 3.48 1.83 -4.02", "Si -1.95 -3.61 -4.02", "Si 0.76 -0.89 -4.02", "Si -0.62 0.49 -5.29", "Si 2.15 -2.28 -5.29"]}, "notes_on_the_results": {"doubts": ["The run reached its limit of steps at 144 fs, while an atom was still fast or loose or might rebound, so more might yet have happened."]}, "run_times": ["r²SCAN relaxation in VASP (192 atoms): 1,240 s on 32 vCPUs (AMD EPYC).", "single points of a free atom or molecule in VASP, in several spin states (r²SCAN) (1 atoms): 30 s on 16 vCPUs (AMD EPYC).", "a leg of a r²SCAN trajectory in VASP, 6 runs (193 atoms): 2,157 to 7,367 s each on 32 vCPUs (AMD EPYC).", "single points in VASP (r²SCAN, r²SCAN+rVV10, PBEsol, RPBE), 3 runs (192 to 193 atoms): 563 to 2,059 s each on 32 vCPUs (AMD EPYC).", "single points of a free atom or molecule in VASP, in several spin states (r²SCAN, r²SCAN+rVV10, PBEsol, RPBE) (1 atoms): 65 s on 16 vCPUs (AMD EPYC).", "r²SCAN relaxation in VASP, after an impact (193 atoms): 4,482 s on 32 vCPUs (AMD EPYC).", "single point in VASP (r²SCAN), 2 runs (192 to 193 atoms): 621 to 857 s each on 32 vCPUs (AMD EPYC, Intel Xeon).", "r²SCAN single point in VASP, with Bader's charges by critic2 (192 atoms): 284 s on 32 vCPUs (AMD EPYC)."]}